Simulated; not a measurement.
{"series": "Thermal ALD from Ru(CH2CHCHCH2)(PhEt) and H2O", "what_changes": "the film or its face", "about": "These values are gathered from the members' own records, and the series may have further members that aren't given here. A pair of members is compared in the methods that have both. The methods disagree on it if two put it in opposite orders, each by more than any stated margin, and it's otherwise too close to tell if one is within that margin. Signs are counted likewise. A percentage is null where the mean size is within the margin. Agreement between methods doesn't show that they're right.", "quantities": [{"quantity": "the lowest temperature at which the film grows, limited or not, in K", "methods_and_checks": ["Our own mean-field simulations of thermal ALD on one face of the film, every 25 °C from 50 to 650 °C, with rate constants from plane-wave DFT: rev-vdW-DF2's structures and vibrations, and each functional's single points. Doses are 10 Pa of the precursor for 2 s and 100 Pa of each co-reactant for 10 s. optB88-vdW is close kin to rev-vdW-DF2, and RPBE has no dispersion, which can give a molecule a false barrier to landing. The model has only the film's own surface and buries free carbon only where a quantity says so, so it can miss the decomposition that ends a real window. It assumes that by-products never return, so that an uphill cycle can run, that a dose of Si or B limits itself, and that just one layer of a compound film can react in a cycle, and mixes freely. It also assumes that H and a co-reactant's own species don't crowd the precursor's, though in DFT's layers they do. Many windows rest on that, so a note gives rev-vdW-DF2's value with shared crowding where it differs. Each cycle has its own list of steps, whose choice can change a carbon-bearing precursor's growth hundreds of times, and decide whether there is any. A full layer can jam, since a step's products need their whole size in it, which can give a false lack of growth. Growth can be very sensitive to those sizes: making one residue 7% smaller cut one cycle's a hundredfold, and giving fragments that differ only in H their own sizes, in place of one, moved some onsets by over 200 K, in several functionals alike. Growth counts as the film's where it's near its composition, the precursor doesn't go on depositing with its residues, and no one foreign solid stays favoured, with over one atom a nm² of its foreign elements on the face, through all the doses (in unlimited growth, the precursor's) of the last cycle, or of most of the last ones where they swing. One usually is after some dose, so a real film may be impure. Growth doesn't count as self-limited where a longer dose of the precursor, or of a co-reactant with Al or Zn, was found to raise the deposit steeply, to several layers. All four functionals put every checked deposition from a halide, a carbonyl or RuO4 too far uphill, by about half of its enthalpy's mean size, so a lack of growth, or etching, may be false even where they agree. This model missed our pass mark against published processes (70% of each outcome right, and temperatures within 50 K, better than guessing their median and 75% in order). So did an earlier version, whose cases guided its changes. It ran at its own doses, on flat faces, and is fitted to no case, but wasn't built blind to any. Growth counted, self-limited or not, at any temperature that the paper tried, unless one foreign solid stayed favoured. The figures are rev-vdW-DF2's. Its new cases are too few for a pass. Of 6 processes that grew the metal, it grew it in 3, but all of those are just old cases with one more dose. In 6 that grew an oxide or a nitride, it grew no metal, but nothing else either. For 7 precursors, its temperatures of decomposition were a mean 219 K from the published ones (42% of the absolute temperature; +162 K with its sign), or 120 K (23%; +40 K) if their carbon can become graphite, against 85 K for guessing their median. Many of the published ones are only upper bounds, and one is disputed. On the old cases, which are no test of the changes, it grew the metal in 19 of the 24 that did (RPBE in 4, and rev-vdW-DF2 in 2 if every adsorbate crowds every other), and wrongly in 3 of the 11 that didn't. It was off by 78 K (16%; +58 K) in 18 lowest reported temperatures of growth, against 47 K for guessing, and by 267 K (50%; +255 K) in 8 of decomposition, or 126 K (24%; +37 K) with graphite, against 86 K. Temperatures outside 50 to 650 °C count as those ends, and without graphite 9 of the 15 precursors didn't decompose below 650 °C. Most of the processes that grew the metal burn the ligands of Ru, Rh or Ir, and none confirms the model's growth from a chloride, or of a silicide or an aluminide. The model also missed our pass mark on published processes for Co, Cu, Ni, Pt, W and four nitrides, with no silicide or aluminide among them. They were listed beforehand, but the model was then changed after runs on closely related cycles, and a few weren't calculated. In rev-vdW-DF2 it grew the metal in 13 of 15 that did (7 if every adsorbate crowds every other, and 4 in RPBE), though two of those were only a Cu precursor's own decomposition. The count stayed at 13 until more of nitrogen's steps were added, which made it 14, but that came after these results had been seen, so the gain is no test. It grew the metal in just 2 of 12 more that had been set aside as poorer tests. It grew a conducting nitride in 2 of 10 that did, and only from 450 °C. Of 28 that gave an oxide, another nitride or nothing, it wrongly grew the conductor in 11 (4 with that crowding), and nothing in 14. With O₂ or O₃ as the only co-reactant, all 12 processes of Co, Cu, Ni and W really gave oxides, but it gave the metal in 7. It was off by a mean 122 K (23% of the absolute temperature; +89 K with its sign) in 11 lowest reported temperatures of growth, most of all on the nitrides, against 79 K for guessing their median. In 11 temperatures of decomposition, many only bounds and none on Cu or Ni, it was off by 264 K (51%; +264 K), or 135 K (26%; +84 K) with graphite, against 66 K. Those figures count as 650 °C the 2 that didn't grow below that, and the 7 that didn't decompose (1 with graphite)."], "members": [{"member": "Ru(0001)", "note": "With shared crowding, none. The cycles already deposit from 548 K in rev-vdW-DF2 (solid C), 598 K in r²SCAN+rVV10 (solid C), 548 K in optB88-vdW (solid C) and 598 K in RPBE (solid C), and only the favouring of that solid keeps this from counting. How much of it would form wasn't calculated. At 350 °C rev-vdW-DF2 favours solid C after Ru(CH2CHCHCH2)(PhEt), by 0.79 eV an atom; and RuO2 after H2O, by 0.19 eV an atom. The model keeps such atoms on top, for another dose to remove, so a real film may be less pure, or that solid. As the precursor lands, a ligand already lets go of much of its hold on the metal, so its binding includes that, and its first barriers aren't those of the whole molecule. Whether a search finds such a form is partly chance, and can make similar precursors' binding differ by over 2 eV. The precursor's carbon has no sink in the model's main runs, so any that stays shuts the face, and limits the growth by assumption. A lack of deposition by the precursor alone, or a window's upper end, is therefore no sign that it's stable. In the other limit, if its carbon can also become graphite with no barrier, which may be too easy, the precursor alone first goes on depositing at 200 °C in rev-vdW-DF2. Only bare C atoms and chains become graphite, so any other fragments can jam the face, and delay that by over 100 K. At 300 °C in rev-vdW-DF2; 325 °C in r²SCAN+rVV10 the cycles don't settle, but swing, and their mean is given. Such swings need the model's uniform layer, and may not be real.", "rev-vdW-DF2": 573.0, "r²SCAN+rVV10": 648.0, "optB88-vdW": 623.0, "RPBE": 623.0}, {"member": "Ru(10-11)", "note": "With shared crowding, none. The cycles already deposit from 523 K in optB88-vdW (solid RuO2), and only the favouring of that solid keeps this from counting. How much of it would form wasn't calculated. At 350 °C rev-vdW-DF2 favours solid C after Ru(CH2CHCHCH2)(PhEt), by 0.71 eV an atom. The model keeps such atoms on top, for another dose to remove, so a real film may be less pure, or that solid. As the precursor lands, a ligand already lets go of much of its hold on the metal, so its binding includes that, and its first barriers aren't those of the whole molecule. Whether a search finds such a form is partly chance, and can make similar precursors' binding differ by over 2 eV. The precursor's carbon has no sink in the model's main runs, so any that stays shuts the face, and limits the growth by assumption. A lack of deposition by the precursor alone, or a window's upper end, is therefore no sign that it's stable. In the other limit, if its carbon can also become graphite with no barrier, which may be too easy, the precursor alone first goes on depositing at 400 °C in rev-vdW-DF2. Only bare C atoms and chains become graphite, so any other fragments can jam the face, and delay that by over 100 K. ", "rev-vdW-DF2": 548.0, "r²SCAN+rVV10": 598.0, "optB88-vdW": 548.0, "RPBE": 573.0}, {"member": "Ru(10-15)", "note": "With shared crowding, 848 K. At 300 °C rev-vdW-DF2 favours solid C after Ru(CH2CHCHCH2)(PhEt), by 0.07 eV an atom; and RuO2 after H2O, by 0.13 eV an atom. The model keeps such atoms on top, for another dose to remove, so a real film may be less pure, or that solid. In the model all sites are alike, and each fragment and top has the best place that was found, so on this face every site can act as the step's edge, and the terraces have no paths of their own. As the precursor lands, a ligand already lets go of much of its hold on the metal, so its binding includes that, and its first barriers aren't those of the whole molecule. Whether a search finds such a form is partly chance, and can make similar precursors' binding differ by over 2 eV. The precursor's carbon has no sink in the model's main runs, so any that stays shuts the face, and limits the growth by assumption. A lack of deposition by the precursor alone, or a window's upper end, is therefore no sign that it's stable. In the other limit, if its carbon can also become graphite with no barrier, which may be too easy, the precursor alone first goes on depositing at 625 °C in rev-vdW-DF2. Only bare C atoms and chains become graphite, so any other fragments can jam the face, and delay that by over 100 K.", "rev-vdW-DF2": 473.0, "r²SCAN+rVV10": 523.0, "optB88-vdW": 448.0, "RPBE": 523.0}], "agreement": {"margin": 25.0, "all methods but RPBE": {"on_each_member's_sign": {"agree": 3, "disagree": 0}, "on_each_pair's_order": {"agree": 2, "disagree": 0, "too_close_to_tell": 1}}, "all methods": {"on_each_member's_sign": {"agree": 3, "disagree": 0}, "on_each_pair's_order": {"agree": 2, "disagree": 0, "too_close_to_tell": 1}}, "r²SCAN+rVV10 against rev-vdW-DF2": {"on_each_member's_sign": {"agree": 3, "disagree": 0}, "on_each_pair's_order": {"agree": 2, "disagree": 0, "too_close_to_tell": 1}, "mean_difference": 58.3, "mean_absolute_difference_as_percent_of_the_mean_size": 11.0, "mean_absolute_difference_in_changes_between_members_as_percent_of_their_mean_size": 25.0}, "optB88-vdW against rev-vdW-DF2": {"on_each_member's_sign": {"agree": 3, "disagree": 0}, "on_each_pair's_order": {"agree": 2, "disagree": 0, "too_close_to_tell": 1}, "mean_difference": 8.33, "mean_absolute_difference_as_percent_of_the_mean_size": 4.7, "mean_absolute_difference_in_changes_between_members_as_percent_of_their_mean_size": 75.0}, "RPBE against rev-vdW-DF2": {"on_each_member's_sign": {"agree": 3, "disagree": 0}, "on_each_pair's_order": {"agree": 2, "disagree": 0, "too_close_to_tell": 1}, "mean_difference": 41.7, "mean_absolute_difference_as_percent_of_the_mean_size": 7.8, "mean_absolute_difference_in_changes_between_members_as_percent_of_their_mean_size": 25.0}}}, {"quantity": "the lowest temperature at which one dose of the precursor by itself leaves a C atom a nm² in broken ligands, in K", "methods_and_checks": ["Our own mean-field simulations of thermal ALD on one face of the film, every 25 °C from 50 to 650 °C, with rate constants from plane-wave DFT: rev-vdW-DF2's structures and vibrations, and each functional's single points. Doses are 10 Pa of the precursor for 2 s and 100 Pa of each co-reactant for 10 s. optB88-vdW is close kin to rev-vdW-DF2, and RPBE has no dispersion, which can give a molecule a false barrier to landing. The model has only the film's own surface and buries free carbon only where a quantity says so, so it can miss the decomposition that ends a real window. It assumes that by-products never return, so that an uphill cycle can run, that a dose of Si or B limits itself, and that just one layer of a compound film can react in a cycle, and mixes freely. It also assumes that H and a co-reactant's own species don't crowd the precursor's, though in DFT's layers they do. Many windows rest on that, so a note gives rev-vdW-DF2's value with shared crowding where it differs. Each cycle has its own list of steps, whose choice can change a carbon-bearing precursor's growth hundreds of times, and decide whether there is any. A full layer can jam, since a step's products need their whole size in it, which can give a false lack of growth. Growth can be very sensitive to those sizes: making one residue 7% smaller cut one cycle's a hundredfold, and giving fragments that differ only in H their own sizes, in place of one, moved some onsets by over 200 K, in several functionals alike. Growth counts as the film's where it's near its composition, the precursor doesn't go on depositing with its residues, and no one foreign solid stays favoured, with over one atom a nm² of its foreign elements on the face, through all the doses (in unlimited growth, the precursor's) of the last cycle, or of most of the last ones where they swing. One usually is after some dose, so a real film may be impure. Growth doesn't count as self-limited where a longer dose of the precursor, or of a co-reactant with Al or Zn, was found to raise the deposit steeply, to several layers. All four functionals put every checked deposition from a halide, a carbonyl or RuO4 too far uphill, by about half of its enthalpy's mean size, so a lack of growth, or etching, may be false even where they agree. This model missed our pass mark against published processes (70% of each outcome right, and temperatures within 50 K, better than guessing their median and 75% in order). So did an earlier version, whose cases guided its changes. It ran at its own doses, on flat faces, and is fitted to no case, but wasn't built blind to any. Growth counted, self-limited or not, at any temperature that the paper tried, unless one foreign solid stayed favoured. The figures are rev-vdW-DF2's. Its new cases are too few for a pass. Of 6 processes that grew the metal, it grew it in 3, but all of those are just old cases with one more dose. In 6 that grew an oxide or a nitride, it grew no metal, but nothing else either. For 7 precursors, its temperatures of decomposition were a mean 219 K from the published ones (42% of the absolute temperature; +162 K with its sign), or 120 K (23%; +40 K) if their carbon can become graphite, against 85 K for guessing their median. Many of the published ones are only upper bounds, and one is disputed. On the old cases, which are no test of the changes, it grew the metal in 19 of the 24 that did (RPBE in 4, and rev-vdW-DF2 in 2 if every adsorbate crowds every other), and wrongly in 3 of the 11 that didn't. It was off by 78 K (16%; +58 K) in 18 lowest reported temperatures of growth, against 47 K for guessing, and by 267 K (50%; +255 K) in 8 of decomposition, or 126 K (24%; +37 K) with graphite, against 86 K. Temperatures outside 50 to 650 °C count as those ends, and without graphite 9 of the 15 precursors didn't decompose below 650 °C. Most of the processes that grew the metal burn the ligands of Ru, Rh or Ir, and none confirms the model's growth from a chloride, or of a silicide or an aluminide. The model also missed our pass mark on published processes for Co, Cu, Ni, Pt, W and four nitrides, with no silicide or aluminide among them. They were listed beforehand, but the model was then changed after runs on closely related cycles, and a few weren't calculated. In rev-vdW-DF2 it grew the metal in 13 of 15 that did (7 if every adsorbate crowds every other, and 4 in RPBE), though two of those were only a Cu precursor's own decomposition. The count stayed at 13 until more of nitrogen's steps were added, which made it 14, but that came after these results had been seen, so the gain is no test. It grew the metal in just 2 of 12 more that had been set aside as poorer tests. It grew a conducting nitride in 2 of 10 that did, and only from 450 °C. Of 28 that gave an oxide, another nitride or nothing, it wrongly grew the conductor in 11 (4 with that crowding), and nothing in 14. With O₂ or O₃ as the only co-reactant, all 12 processes of Co, Cu, Ni and W really gave oxides, but it gave the metal in 7. It was off by a mean 122 K (23% of the absolute temperature; +89 K with its sign) in 11 lowest reported temperatures of growth, most of all on the nitrides, against 79 K for guessing their median. In 11 temperatures of decomposition, many only bounds and none on Cu or Ni, it was off by 264 K (51%; +264 K), or 135 K (26%; +84 K) with graphite, against 66 K. Those figures count as 650 °C the 2 that didn't grow below that, and the 7 that didn't decompose (1 with graphite)."], "members": [{"member": "Ru(0001)", "note": "Perhaps lower in rev-vdW-DF2, r²SCAN+rVV10, optB88-vdW and RPBE. As the precursor lands, a ligand already lets go of much of its hold on the metal, so its binding includes that, and its first barriers aren't those of the whole molecule. Whether a search finds such a form is partly chance, and can make similar precursors' binding differ by over 2 eV. The precursor's carbon has no sink in the model's main runs, so any that stays shuts the face, and limits the growth by assumption. A lack of deposition by the precursor alone, or a window's upper end, is therefore no sign that it's stable. In the other limit, if its carbon can also become graphite with no barrier, which may be too easy, the precursor alone first goes on depositing at 200 °C in rev-vdW-DF2. Only bare C atoms and chains become graphite, so any other fragments can jam the face, and delay that by over 100 K.", "rev-vdW-DF2": 323.0, "r²SCAN+rVV10": 323.0, "optB88-vdW": 323.0, "RPBE": 323.0}, {"member": "Ru(10-11)", "note": "Perhaps lower in rev-vdW-DF2, r²SCAN+rVV10, optB88-vdW and RPBE. As the precursor lands, a ligand already lets go of much of its hold on the metal, so its binding includes that, and its first barriers aren't those of the whole molecule. Whether a search finds such a form is partly chance, and can make similar precursors' binding differ by over 2 eV. The precursor's carbon has no sink in the model's main runs, so any that stays shuts the face, and limits the growth by assumption. A lack of deposition by the precursor alone, or a window's upper end, is therefore no sign that it's stable. In the other limit, if its carbon can also become graphite with no barrier, which may be too easy, the precursor alone first goes on depositing at 400 °C in rev-vdW-DF2. Only bare C atoms and chains become graphite, so any other fragments can jam the face, and delay that by over 100 K.", "rev-vdW-DF2": 323.0, "r²SCAN+rVV10": 323.0, "optB88-vdW": 323.0, "RPBE": 323.0}, {"member": "Ru(10-15)", "note": "Perhaps lower in rev-vdW-DF2, r²SCAN+rVV10, optB88-vdW and RPBE. In the model all sites are alike, and each fragment and top has the best place that was found, so on this face every site can act as the step's edge, and the terraces have no paths of their own. As the precursor lands, a ligand already lets go of much of its hold on the metal, so its binding includes that, and its first barriers aren't those of the whole molecule. Whether a search finds such a form is partly chance, and can make similar precursors' binding differ by over 2 eV. The precursor's carbon has no sink in the model's main runs, so any that stays shuts the face, and limits the growth by assumption. A lack of deposition by the precursor alone, or a window's upper end, is therefore no sign that it's stable. In the other limit, if its carbon can also become graphite with no barrier, which may be too easy, the precursor alone first goes on depositing at 625 °C in rev-vdW-DF2. Only bare C atoms and chains become graphite, so any other fragments can jam the face, and delay that by over 100 K.", "rev-vdW-DF2": 323.0, "r²SCAN+rVV10": 323.0, "optB88-vdW": 323.0, "RPBE": 323.0}], "agreement": {"margin": 25.0, "all methods but RPBE": {"on_each_member's_sign": {"agree": 3, "disagree": 0}, "on_each_pair's_order": {"agree": 0, "disagree": 0, "too_close_to_tell": 3}}, "all methods": {"on_each_member's_sign": {"agree": 3, "disagree": 0}, "on_each_pair's_order": {"agree": 0, "disagree": 0, "too_close_to_tell": 3}}, "r²SCAN+rVV10 against rev-vdW-DF2": {"on_each_member's_sign": {"agree": 3, "disagree": 0}, "on_each_pair's_order": {"agree": 0, "disagree": 0, "too_close_to_tell": 3}, "mean_difference": 0.0, "mean_absolute_difference_as_percent_of_the_mean_size": 0.0, "mean_absolute_difference_in_changes_between_members_as_percent_of_their_mean_size": null}, "optB88-vdW against rev-vdW-DF2": {"on_each_member's_sign": {"agree": 3, "disagree": 0}, "on_each_pair's_order": {"agree": 0, "disagree": 0, "too_close_to_tell": 3}, "mean_difference": 0.0, "mean_absolute_difference_as_percent_of_the_mean_size": 0.0, "mean_absolute_difference_in_changes_between_members_as_percent_of_their_mean_size": null}, "RPBE against rev-vdW-DF2": {"on_each_member's_sign": {"agree": 3, "disagree": 0}, "on_each_pair's_order": {"agree": 0, "disagree": 0, "too_close_to_tell": 3}, "mean_difference": 0.0, "mean_absolute_difference_as_percent_of_the_mean_size": 0.0, "mean_absolute_difference_in_changes_between_members_as_percent_of_their_mean_size": null}}}, {"quantity": "the lowest temperature at which the precursor by itself goes on depositing if its carbon can also become graphite with no barrier, in K", "methods_and_checks": ["Our own mean-field simulations of thermal ALD on one face of the film, every 25 °C from 50 to 650 °C, with rate constants from plane-wave DFT: rev-vdW-DF2's structures and vibrations, and each functional's single points. Doses are 10 Pa of the precursor for 2 s and 100 Pa of each co-reactant for 10 s. optB88-vdW is close kin to rev-vdW-DF2, and RPBE has no dispersion, which can give a molecule a false barrier to landing. The model has only the film's own surface and buries free carbon only where a quantity says so, so it can miss the decomposition that ends a real window. It assumes that by-products never return, so that an uphill cycle can run, that a dose of Si or B limits itself, and that just one layer of a compound film can react in a cycle, and mixes freely. It also assumes that H and a co-reactant's own species don't crowd the precursor's, though in DFT's layers they do. Many windows rest on that, so a note gives rev-vdW-DF2's value with shared crowding where it differs. Each cycle has its own list of steps, whose choice can change a carbon-bearing precursor's growth hundreds of times, and decide whether there is any. A full layer can jam, since a step's products need their whole size in it, which can give a false lack of growth. Growth can be very sensitive to those sizes: making one residue 7% smaller cut one cycle's a hundredfold, and giving fragments that differ only in H their own sizes, in place of one, moved some onsets by over 200 K, in several functionals alike. Growth counts as the film's where it's near its composition, the precursor doesn't go on depositing with its residues, and no one foreign solid stays favoured, with over one atom a nm² of its foreign elements on the face, through all the doses (in unlimited growth, the precursor's) of the last cycle, or of most of the last ones where they swing. One usually is after some dose, so a real film may be impure. Growth doesn't count as self-limited where a longer dose of the precursor, or of a co-reactant with Al or Zn, was found to raise the deposit steeply, to several layers. All four functionals put every checked deposition from a halide, a carbonyl or RuO4 too far uphill, by about half of its enthalpy's mean size, so a lack of growth, or etching, may be false even where they agree. This model missed our pass mark against published processes (70% of each outcome right, and temperatures within 50 K, better than guessing their median and 75% in order). So did an earlier version, whose cases guided its changes. It ran at its own doses, on flat faces, and is fitted to no case, but wasn't built blind to any. Growth counted, self-limited or not, at any temperature that the paper tried, unless one foreign solid stayed favoured. The figures are rev-vdW-DF2's. Its new cases are too few for a pass. Of 6 processes that grew the metal, it grew it in 3, but all of those are just old cases with one more dose. In 6 that grew an oxide or a nitride, it grew no metal, but nothing else either. For 7 precursors, its temperatures of decomposition were a mean 219 K from the published ones (42% of the absolute temperature; +162 K with its sign), or 120 K (23%; +40 K) if their carbon can become graphite, against 85 K for guessing their median. Many of the published ones are only upper bounds, and one is disputed. On the old cases, which are no test of the changes, it grew the metal in 19 of the 24 that did (RPBE in 4, and rev-vdW-DF2 in 2 if every adsorbate crowds every other), and wrongly in 3 of the 11 that didn't. It was off by 78 K (16%; +58 K) in 18 lowest reported temperatures of growth, against 47 K for guessing, and by 267 K (50%; +255 K) in 8 of decomposition, or 126 K (24%; +37 K) with graphite, against 86 K. Temperatures outside 50 to 650 °C count as those ends, and without graphite 9 of the 15 precursors didn't decompose below 650 °C. Most of the processes that grew the metal burn the ligands of Ru, Rh or Ir, and none confirms the model's growth from a chloride, or of a silicide or an aluminide. The model also missed our pass mark on published processes for Co, Cu, Ni, Pt, W and four nitrides, with no silicide or aluminide among them. They were listed beforehand, but the model was then changed after runs on closely related cycles, and a few weren't calculated. In rev-vdW-DF2 it grew the metal in 13 of 15 that did (7 if every adsorbate crowds every other, and 4 in RPBE), though two of those were only a Cu precursor's own decomposition. The count stayed at 13 until more of nitrogen's steps were added, which made it 14, but that came after these results had been seen, so the gain is no test. It grew the metal in just 2 of 12 more that had been set aside as poorer tests. It grew a conducting nitride in 2 of 10 that did, and only from 450 °C. Of 28 that gave an oxide, another nitride or nothing, it wrongly grew the conductor in 11 (4 with that crowding), and nothing in 14. With O₂ or O₃ as the only co-reactant, all 12 processes of Co, Cu, Ni and W really gave oxides, but it gave the metal in 7. It was off by a mean 122 K (23% of the absolute temperature; +89 K with its sign) in 11 lowest reported temperatures of growth, most of all on the nitrides, against 79 K for guessing their median. In 11 temperatures of decomposition, many only bounds and none on Cu or Ni, it was off by 264 K (51%; +264 K), or 135 K (26%; +84 K) with graphite, against 66 K. Those figures count as 650 °C the 2 that didn't grow below that, and the 7 that didn't decompose (1 with graphite)."], "members": [{"member": "Ru(0001)", "note": "As the precursor lands, a ligand already lets go of much of its hold on the metal, so its binding includes that, and its first barriers aren't those of the whole molecule. Whether a search finds such a form is partly chance, and can make similar precursors' binding differ by over 2 eV. The precursor's carbon has no sink in the model's main runs, so any that stays shuts the face, and limits the growth by assumption. A lack of deposition by the precursor alone, or a window's upper end, is therefore no sign that it's stable. In the other limit, if its carbon can also become graphite with no barrier, which may be too easy, the precursor alone first goes on depositing at 200 °C in rev-vdW-DF2. Only bare C atoms and chains become graphite, so any other fragments can jam the face, and delay that by over 100 K.", "rev-vdW-DF2": 473.0, "r²SCAN+rVV10": 498.0, "optB88-vdW": 523.0, "RPBE": 448.0}, {"member": "Ru(10-11)", "note": "With shared crowding, 623 K. As the precursor lands, a ligand already lets go of much of its hold on the metal, so its binding includes that, and its first barriers aren't those of the whole molecule. Whether a search finds such a form is partly chance, and can make similar precursors' binding differ by over 2 eV. The precursor's carbon has no sink in the model's main runs, so any that stays shuts the face, and limits the growth by assumption. A lack of deposition by the precursor alone, or a window's upper end, is therefore no sign that it's stable. In the other limit, if its carbon can also become graphite with no barrier, which may be too easy, the precursor alone first goes on depositing at 400 °C in rev-vdW-DF2. Only bare C atoms and chains become graphite, so any other fragments can jam the face, and delay that by over 100 K.", "rev-vdW-DF2": 673.0, "r²SCAN+rVV10": 723.0, "optB88-vdW": 598.0, "RPBE": 498.0}, {"member": "Ru(10-15)", "note": "No temperature can be given in r²SCAN+rVV10. With shared crowding, 423 K. In the model all sites are alike, and each fragment and top has the best place that was found, so on this face every site can act as the step's edge, and the terraces have no paths of their own. As the precursor lands, a ligand already lets go of much of its hold on the metal, so its binding includes that, and its first barriers aren't those of the whole molecule. Whether a search finds such a form is partly chance, and can make similar precursors' binding differ by over 2 eV. The precursor's carbon has no sink in the model's main runs, so any that stays shuts the face, and limits the growth by assumption. A lack of deposition by the precursor alone, or a window's upper end, is therefore no sign that it's stable. In the other limit, if its carbon can also become graphite with no barrier, which may be too easy, the precursor alone first goes on depositing at 625 °C in rev-vdW-DF2. Only bare C atoms and chains become graphite, so any other fragments can jam the face, and delay that by over 100 K.", "rev-vdW-DF2": 898.0, "optB88-vdW": 473.0, "RPBE": 473.0}], "agreement": {"margin": 25.0, "all methods but RPBE": {"on_each_member's_sign": {"agree": 3, "disagree": 0}, "on_each_pair's_order": {"agree": 1, "disagree": 2}}, "all methods": {"on_each_member's_sign": {"agree": 3, "disagree": 0}, "on_each_pair's_order": {"agree": 1, "disagree": 2}}, "optB88-vdW against rev-vdW-DF2": {"on_each_member's_sign": {"agree": 3, "disagree": 0}, "on_each_pair's_order": {"agree": 1, "disagree": 2}, "mean_difference": -150.0, "mean_absolute_difference_as_percent_of_the_mean_size": 26.9, "mean_absolute_difference_in_changes_between_members_as_percent_of_their_mean_size": 111.8}, "r²SCAN+rVV10 against rev-vdW-DF2": {"on_each_member's_sign": {"agree": 2, "disagree": 0}, "on_each_pair's_order": {"agree": 1, "disagree": 0}, "mean_difference": 37.5, "mean_absolute_difference_as_percent_of_the_mean_size": 6.5, "mean_absolute_difference_in_changes_between_members_as_percent_of_their_mean_size": 12.5}, "RPBE against rev-vdW-DF2": {"on_each_member's_sign": {"agree": 3, "disagree": 0}, "on_each_pair's_order": {"agree": 1, "disagree": 0, "too_close_to_tell": 2}, "mean_difference": -208.0, "mean_absolute_difference_as_percent_of_the_mean_size": 30.6, "mean_absolute_difference_in_changes_between_members_as_percent_of_their_mean_size": 94.1}}}, {"quantity": "the width of the film's window of self-limited growth up to 400 °C, in K (25 for each temperature in it)", "methods_and_checks": ["Our own mean-field simulations of thermal ALD on one face of the film, every 25 °C from 50 to 650 °C, with rate constants from plane-wave DFT: rev-vdW-DF2's structures and vibrations, and each functional's single points. Doses are 10 Pa of the precursor for 2 s and 100 Pa of each co-reactant for 10 s. optB88-vdW is close kin to rev-vdW-DF2, and RPBE has no dispersion, which can give a molecule a false barrier to landing. The model has only the film's own surface and buries free carbon only where a quantity says so, so it can miss the decomposition that ends a real window. It assumes that by-products never return, so that an uphill cycle can run, that a dose of Si or B limits itself, and that just one layer of a compound film can react in a cycle, and mixes freely. It also assumes that H and a co-reactant's own species don't crowd the precursor's, though in DFT's layers they do. Many windows rest on that, so a note gives rev-vdW-DF2's value with shared crowding where it differs. Each cycle has its own list of steps, whose choice can change a carbon-bearing precursor's growth hundreds of times, and decide whether there is any. A full layer can jam, since a step's products need their whole size in it, which can give a false lack of growth. Growth can be very sensitive to those sizes: making one residue 7% smaller cut one cycle's a hundredfold, and giving fragments that differ only in H their own sizes, in place of one, moved some onsets by over 200 K, in several functionals alike. Growth counts as the film's where it's near its composition, the precursor doesn't go on depositing with its residues, and no one foreign solid stays favoured, with over one atom a nm² of its foreign elements on the face, through all the doses (in unlimited growth, the precursor's) of the last cycle, or of most of the last ones where they swing. One usually is after some dose, so a real film may be impure. Growth doesn't count as self-limited where a longer dose of the precursor, or of a co-reactant with Al or Zn, was found to raise the deposit steeply, to several layers. All four functionals put every checked deposition from a halide, a carbonyl or RuO4 too far uphill, by about half of its enthalpy's mean size, so a lack of growth, or etching, may be false even where they agree. This model missed our pass mark against published processes (70% of each outcome right, and temperatures within 50 K, better than guessing their median and 75% in order). So did an earlier version, whose cases guided its changes. It ran at its own doses, on flat faces, and is fitted to no case, but wasn't built blind to any. Growth counted, self-limited or not, at any temperature that the paper tried, unless one foreign solid stayed favoured. The figures are rev-vdW-DF2's. Its new cases are too few for a pass. Of 6 processes that grew the metal, it grew it in 3, but all of those are just old cases with one more dose. In 6 that grew an oxide or a nitride, it grew no metal, but nothing else either. For 7 precursors, its temperatures of decomposition were a mean 219 K from the published ones (42% of the absolute temperature; +162 K with its sign), or 120 K (23%; +40 K) if their carbon can become graphite, against 85 K for guessing their median. Many of the published ones are only upper bounds, and one is disputed. On the old cases, which are no test of the changes, it grew the metal in 19 of the 24 that did (RPBE in 4, and rev-vdW-DF2 in 2 if every adsorbate crowds every other), and wrongly in 3 of the 11 that didn't. It was off by 78 K (16%; +58 K) in 18 lowest reported temperatures of growth, against 47 K for guessing, and by 267 K (50%; +255 K) in 8 of decomposition, or 126 K (24%; +37 K) with graphite, against 86 K. Temperatures outside 50 to 650 °C count as those ends, and without graphite 9 of the 15 precursors didn't decompose below 650 °C. Most of the processes that grew the metal burn the ligands of Ru, Rh or Ir, and none confirms the model's growth from a chloride, or of a silicide or an aluminide. The model also missed our pass mark on published processes for Co, Cu, Ni, Pt, W and four nitrides, with no silicide or aluminide among them. They were listed beforehand, but the model was then changed after runs on closely related cycles, and a few weren't calculated. In rev-vdW-DF2 it grew the metal in 13 of 15 that did (7 if every adsorbate crowds every other, and 4 in RPBE), though two of those were only a Cu precursor's own decomposition. The count stayed at 13 until more of nitrogen's steps were added, which made it 14, but that came after these results had been seen, so the gain is no test. It grew the metal in just 2 of 12 more that had been set aside as poorer tests. It grew a conducting nitride in 2 of 10 that did, and only from 450 °C. Of 28 that gave an oxide, another nitride or nothing, it wrongly grew the conductor in 11 (4 with that crowding), and nothing in 14. With O₂ or O₃ as the only co-reactant, all 12 processes of Co, Cu, Ni and W really gave oxides, but it gave the metal in 7. It was off by a mean 122 K (23% of the absolute temperature; +89 K with its sign) in 11 lowest reported temperatures of growth, most of all on the nitrides, against 79 K for guessing their median. In 11 temperatures of decomposition, many only bounds and none on Cu or Ni, it was off by 264 K (51%; +264 K), or 135 K (26%; +84 K) with graphite, against 66 K. Those figures count as 650 °C the 2 that didn't grow below that, and the 7 that didn't decompose (1 with graphite)."], "members": [{"member": "Ru(0001)", "note": "With shared crowding, 0 K. The precursor's own deposition leaves 25 K of rev-vdW-DF2's window if its carbon can also become graphite with no barrier. At 350 °C rev-vdW-DF2 favours solid C after Ru(CH2CHCHCH2)(PhEt), by 0.79 eV an atom; and RuO2 after H2O, by 0.19 eV an atom. The model keeps such atoms on top, for another dose to remove, so a real film may be less pure, or that solid. As the precursor lands, a ligand already lets go of much of its hold on the metal, so its binding includes that, and its first barriers aren't those of the whole molecule. Whether a search finds such a form is partly chance, and can make similar precursors' binding differ by over 2 eV. The precursor's carbon has no sink in the model's main runs, so any that stays shuts the face, and limits the growth by assumption. A lack of deposition by the precursor alone, or a window's upper end, is therefore no sign that it's stable. In the other limit, if its carbon can also become graphite with no barrier, which may be too easy, the precursor alone first goes on depositing at 200 °C in rev-vdW-DF2. Only bare C atoms and chains become graphite, so any other fragments can jam the face, and delay that by over 100 K. At 300 °C in rev-vdW-DF2; 325 °C in r²SCAN+rVV10 the cycles don't settle, but swing, and their mean is given. Such swings need the model's uniform layer, and may not be real.", "rev-vdW-DF2": 125.0, "r²SCAN+rVV10": 50.0, "optB88-vdW": 75.0, "RPBE": 75.0}, {"member": "Ru(10-11)", "note": "With shared crowding, 0 K. The precursor's own deposition leaves 125 K of rev-vdW-DF2's window if its carbon can also become graphite with no barrier. At 350 °C rev-vdW-DF2 favours solid C after Ru(CH2CHCHCH2)(PhEt), by 0.71 eV an atom. The model keeps such atoms on top, for another dose to remove, so a real film may be less pure, or that solid. As the precursor lands, a ligand already lets go of much of its hold on the metal, so its binding includes that, and its first barriers aren't those of the whole molecule. Whether a search finds such a form is partly chance, and can make similar precursors' binding differ by over 2 eV. The precursor's carbon has no sink in the model's main runs, so any that stays shuts the face, and limits the growth by assumption. A lack of deposition by the precursor alone, or a window's upper end, is therefore no sign that it's stable. In the other limit, if its carbon can also become graphite with no barrier, which may be too easy, the precursor alone first goes on depositing at 400 °C in rev-vdW-DF2. Only bare C atoms and chains become graphite, so any other fragments can jam the face, and delay that by over 100 K. ", "rev-vdW-DF2": 150.0, "r²SCAN+rVV10": 100.0, "optB88-vdW": 150.0, "RPBE": 125.0}, {"member": "Ru(10-15)", "note": "With shared crowding, 0 K. At 300 °C rev-vdW-DF2 favours solid C after Ru(CH2CHCHCH2)(PhEt), by 0.07 eV an atom; and RuO2 after H2O, by 0.13 eV an atom. The model keeps such atoms on top, for another dose to remove, so a real film may be less pure, or that solid. In the model all sites are alike, and each fragment and top has the best place that was found, so on this face every site can act as the step's edge, and the terraces have no paths of their own. As the precursor lands, a ligand already lets go of much of its hold on the metal, so its binding includes that, and its first barriers aren't those of the whole molecule. Whether a search finds such a form is partly chance, and can make similar precursors' binding differ by over 2 eV. The precursor's carbon has no sink in the model's main runs, so any that stays shuts the face, and limits the growth by assumption. A lack of deposition by the precursor alone, or a window's upper end, is therefore no sign that it's stable. In the other limit, if its carbon can also become graphite with no barrier, which may be too easy, the precursor alone first goes on depositing at 625 °C in rev-vdW-DF2. Only bare C atoms and chains become graphite, so any other fragments can jam the face, and delay that by over 100 K.", "rev-vdW-DF2": 225.0, "r²SCAN+rVV10": 175.0, "optB88-vdW": 250.0, "RPBE": 100.0}], "agreement": {"margin": 25.0, "all methods but RPBE": {"on_each_member's_sign": {"agree": 3, "disagree": 0}, "on_each_pair's_order": {"agree": 2, "disagree": 0, "too_close_to_tell": 1}}, "all methods": {"on_each_member's_sign": {"agree": 3, "disagree": 0}, "on_each_pair's_order": {"agree": 0, "disagree": 0, "too_close_to_tell": 3}}, "r²SCAN+rVV10 against rev-vdW-DF2": {"on_each_member's_sign": {"agree": 3, "disagree": 0}, "on_each_pair's_order": {"agree": 2, "disagree": 0, "too_close_to_tell": 1}, "mean_difference": -58.3, "mean_absolute_difference_as_percent_of_the_mean_size": 35.0, "mean_absolute_difference_in_changes_between_members_as_percent_of_their_mean_size": 25.0}, "optB88-vdW against rev-vdW-DF2": {"on_each_member's_sign": {"agree": 3, "disagree": 0}, "on_each_pair's_order": {"agree": 2, "disagree": 0, "too_close_to_tell": 1}, "mean_difference": -8.33, "mean_absolute_difference_as_percent_of_the_mean_size": 15.0, "mean_absolute_difference_in_changes_between_members_as_percent_of_their_mean_size": 75.0}, "RPBE against rev-vdW-DF2": {"on_each_member's_sign": {"agree": 3, "disagree": 0}, "on_each_pair's_order": {"agree": 0, "disagree": 0, "too_close_to_tell": 3}, "mean_difference": -66.7, "mean_absolute_difference_as_percent_of_the_mean_size": 40.0, "mean_absolute_difference_in_changes_between_members_as_percent_of_their_mean_size": 100.0}}}]}